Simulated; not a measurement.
{"formula": "La6Sb4O12Se3", "space_group": "Fd-3m", "property": "Bader charges", "method": {"name": "r²SCAN, with Bader's analysis of the density", "program": "our DFT code", "known_error": "In our tests on over 100 crystals, our DFT code's and VASP's mean charges of an element differed by 0.01 e in the median, and by about 0.3 e at most, in perchlorates, where our DFT code's match a calculation with all the electrons."}, "notes": ["Sites are numbered by element in the order of the structure's list, and are given only where an element's atoms differ by 0.05 e or more.", "A Bader charge is not an oxidation state: in a salt it's usually smaller, and in an alloy it also counts how the atoms share the space.", "Our own script averages the atoms' charges, and gives any maximum of the density on a bond between two like atoms of a non-metal or metalloid to those atoms.", "The values leave out spin–orbit coupling.", "The remaining notes are on the crystal's structure and ground state.", "The gap in r²SCAN is typically 20 to 30% too narrow, by our tests."], "structure": {"origin_choice": 2, "cell": {"a": 15.487}, "sites": [["La", "48f", 0.3247, 0.125, 0.125], ["Sb", "32e", 0.2856, 0.2856, 0.2856], ["O", "96g", 0.0317, 0.0317, 0.8444], ["Se", "8a", 0.125, 0.125, 0.125], ["Se", "16d", 0.5, 0.5, 0.5]], "relaxed_in": "r²SCAN", "starting_structure": "a guess, made by putting other elements into another crystal's structure, and relaxing or resizing it with learned potentials"}, "values": {"mean_charges_e": {"La": 2.15, "Sb": 1.74, "O": -1.36, "Se": -1.19}, "charges_of_unlike_sites_e": {"Se1": -1.26, "Se2": -1.16}, "mean_basin_volumes_Å3": {"La": 19.2, "Sb": 20.0, "O": 13.9, "Se": 34.0}}, "ground_state": {"method": "r²SCAN", "program": "our DFT code", "energy_above_hull_meV_per_atom": 0, "magnetic_order": "none"}, "run_times": {"this_property": ["Our DFT code, r²SCAN single point with Bader charges (50 atoms, 4×4×4 k-mesh): 27 s on 16 vCPUs (Intel Xeon)."]}}